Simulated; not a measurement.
{"material": "Fm-3m HoTe(100) on I-42d ZnSnAs₂(100)", "family": "metals on semiconductors and insulators", "design": {"substrate": "ZnSnAs2", "film": "HoTe", "fit": 1}, "method": "One abrupt interface between two stoichiometric slabs in vacuum, at 0 K, with the film strained to the substrate. Indices are on the axes of each space group's standard setting. Each crystal was relaxed beforehand in r²SCAN+rVV10 in VASP. The learned potential PET-MAD ranked its faces and endings, and with D3 chose the arrangement, and but for magnetic metals and some other magnets set the film's thinning and inner displacements and each slab's far face, which DFT holds as they are. r²SCAN+rVV10 in our DFT code (PAW, 480 eV, dipole correction) relaxed up to 6 Å on each side of the interface, and the same atoms of each slab alone, for up to three pairs of endings. The values are those of the pair with the highest work of separation less the cost of its two cuts, which is the potential's less what the bare slabs gain in DFT. Band edges are those of the unstrained bulk crystals in HSE06, plus any spin–orbit shift from r²SCAN in VASP, lined up by the atoms' potentials in each slab's middle, and followed to the interface along any field there.", "check_against_measurements": {"summary": "The barriers were compared with published measurements on 249 pairs, whatever face was measured and with a pair's two barriers related by its measured gap, and were 0.45 eV off for electrons and 0.53 for holes (root mean square), with the largest misses on wide gaps. Their differences between two substrates under one metal beat predicting none, though for electrons only narrowly without the gaps of over 5 eV, but those between two metals on one substrate didn't: they were 0.44 eV off against 0.38, though 70% of those measured at 0.2 eV or more had the right sign. The works were compared with those of 62 pairs, mostly from liquid drops on ceramics or glass and then raised by 28% (the median by which the solid metals' calculated surface energies exceed their liquids' measured surface tensions), and were 0.76 J/m² too high on average, most of all on nitrides, SiC and diamond, and their differences were worse than predicting none (1.04 against 0.54 J/m²). The dipole is unchecked. Where two metals' barriers were calculated to differ by 0.65 eV or more, the measured difference was typically a third of that, so a ranking of metals is the calculation's, and may not hold in real contacts. The 25 electron barriers that were calculated at 0.6 eV or less, with 1.5 eV or more for holes, were 0.5 eV too low on average. About a fifth of the library was added after this comparison: most of its magnets, ordered alloys and semimetals, every crystal of over 24 atoms, and those with Pr, Nd or a noble gas. Eleven electron barriers with those metals, seven of them Cr's, were then 0.77 eV off, or 0.43 without Cr on BN, which was 2.2 eV too low. Three more were stopped unfinished.", "properties": {"electron barrier": {"bar": "missed, with an error in a change of substrate of 0.63 eV, against a bar of 0.40 and 1.31 for predicting no change", "least_change_taken_as_resolved": "0.65 eV"}, "hole barrier": {"bar": "missed, with an error in a change of substrate of 0.80 eV, against a bar of 0.40 and 1.71 for predicting no change", "least_change_taken_as_resolved": "0.8 eV"}}, "failed": {"a barrier's change between two metals on one substrate": "an error of 0.44 eV, against a bar of 0.40 and 0.38 for predicting no change", "work of separation": "an error in a change of 1.04 J/m², against a bar of 0.45 and 0.54 for predicting no change"}}, "warnings": ["The 4f electrons of Ho are held in the core, as for a trivalent atom, by pslibrary's PAW files with an added f projector that was set by agreement with VASP.", "Nothing tests how far the two crystals would react in time, or whether this interface could be grown. Other faces, endings or oxygen contents can give very different values."], "caution": "Some of these results are doubtful; see the notes after them.", "substrate": {"formula": "ZnSnAs2", "space_group": "I-42d", "lattice_lengths_A": [5.851, 5.851, 11.709], "face": "(100)", "cells_in_the_ending": 1, "outer_planes_before_relaxing": "ZnSn, As₄ at 1.5 Å, Zn₂Sn₂ at 2.9 Å (the cut goes through a plane of Zn₂Sn₂, and leaves it partly filled, with ZnSn)", "on_the_relaxed_bare_face": "each element's outermost atom lies at a depth of 0.0 Å for Zn, 0.2 Å for Sn and 0.2 Å for As", "hse06_gap_eV": 0.64, "r2scan_rvv10_gap_without_spin_orbit_coupling_eV": 0.35, "spin_orbit_coupling_included": true, "bare_ionisation_energy_eV": 4.84, "bare_electron_affinity_eV": 4.2}, "film": {"formula": "HoTe", "space_group": "Fm-3m", "lattice_lengths_A": [6.089, 6.089, 6.089], "face": "(100)", "cells_in_the_ending": 1, "outer_planes_before_relaxing": "HoTe, HoTe at 3.0 Å", "on_the_relaxed_bare_face": "each element's outermost atom lies at a depth of 0.0 Å for Te and 0.8 Å for Ho", "note": "The lattice lengths are the unstrained crystal's, and the bare levels the strained film's.", "bare_work_function_eV": 3.52}, "fit": "4 cells of HoTe(100) on 1 of ZnSnAs₂(100), with [001] along [010], in 68.5 Å² and 96 atoms; the film is strained by −3.9% and −3.9% in the plane and +0.5% along its normal", "values": {"electron_barrier_eV": 0.09, "hole_barrier_eV": 0.56, "work_of_separation_J_per_m2": 0.97, "shortest_distance_across_A": 2.94, "interface_dipole_eV": -0.76}, "standard_errors": {"electron_barrier_eV": 0.2, "hole_barrier_eV": 0.2, "interface_dipole_eV": 0.2}, "definitions": {"electron_barrier_eV": "The substrate's conduction edge less the Fermi level.", "hole_barrier_eV": "The Fermi level less the substrate's valence edge.", "work_of_separation_J_per_m2": "The energy to part the interface into two relaxed slabs, with the film still strained.", "shortest_distance_across_A": "The shortest distance between an atom of the substrate and one of the film.", "interface_dipole_eV": "How far joining raises the film's levels against the substrate's, from where a common vacuum level puts them.", "standard_errors": "Rough allowances for tied endings, a field in a slab, charge in r²SCAN's bands or a semimetal's gap on the k-mesh. They aren't statistical, and leave out the method's own error."}, "search": ["the learned potential PET-MAD, with D3's dispersion, relaxed 32 placings of 2 pairs of endings, and has a work of separation of 0.88 J/m² for this one", "ZnSnAs₂ ends, before relaxing and in one cell of its face, in ZnSn, As₄ at 1.5 Å, Zn₂Sn₂ at 2.9 Å (the cut goes through a plane of Zn₂Sn₂, and leaves it partly filled, with ZnSn)", "HoTe ends, before relaxing and in one cell of its face, in HoTe, HoTe at 3.0 Å", "the potential has no spin, and was given Y in place of Ho"], "other_endings": ["in the same DFT with ZnSnAs₂ ending in As₂, Zn₂Sn₂ at 1.6 Å, As₄ at 3.1 Å (the cut goes through a plane of As₄, and leaves it partly filled, with As₂), which ranks 0.30 J/m² behind: electron barrier −0.01 eV, hole barrier 0.65 eV, dipole −0.84 eV and work of separation 0.59 J/m², with a bare ionisation energy of 5.02 eV for ZnSnAs₂ and Ho–As nearest across (its joined cell's furthest atom, of Zn, moved 0.98 Å; less sure, for charge in r²SCAN's own bands, a negative barrier and a slab that may have changed form)"], "bonding": "shortest distance across 2.94 Å (Ho–As, the film's atom first); contacts within 1.17 times their covalent radii and 0.7 Å of both atoms' shortest: Ho–As 5.8 per nm² at 2.94–2.99 Å, Te–Sn 1.5 per nm² at 3.00 Å, Te–Zn 1.5 per nm² at 3.03 Å, Ho–Zn 2.9 per nm² at 3.34–3.39 Å", "structure": {"cell_A": [[5.851, 0.0, 0.0], [0.0, 11.709, 0.0], [0.0, 0.0, 50.4]], "symbols": "Zn Sn As As As As Zn Zn Sn Sn As As As As Zn Zn Sn Sn As As As As Zn Zn Sn Sn As As As As Zn Zn Sn Sn As As As As Zn Zn Sn Sn As As As As Zn Zn Sn Sn As As As As Zn Zn Sn Sn As As As As Zn Sn Ho Te Ho Te Ho Te Ho Te Ho Te Ho Te Ho Te Ho Te Ho Te Ho Te Ho Te Ho Te Ho Te Ho Te Ho Te Ho Te", "substrate_atoms": 64, "positions_from_the_learned_potential_A": [[5.84, 0.04, 9.09], [5.37, 6.29, 7.43], [4.2, 10.08, 9.23], [1.63, 1.67, 9.21], [0.97, 6.69, 9.61], [4.99, 4.96, 9.63], [3.01, 5.8, 10.9], [0.17, 2.83, 10.81], [2.87, 0.05, 10.84], [5.76, 8.78, 10.92], [1.5, 4.37, 12.22], [4.19, 7.33, 12.41], [4.54, 1.49, 12.31], [1.46, 10.22, 12.48], [0.0, 0.0, 13.81], [2.93, 8.78, 13.81], [0.0, 5.85, 13.81], [2.93, 2.93, 13.81], [4.39, 10.25, 15.13], [1.32, 1.46, 15.27], [1.6, 7.32, 15.27], [4.39, 4.39, 15.41], [2.93, 5.85, 16.74], [0.0, 2.93, 16.74], [2.93, 0.0, 16.74], [0.0, 8.78, 16.74], [1.46, 4.39, 18.06], [4.25, 7.32, 18.2], [4.53, 1.46, 18.2], [1.46, 10.25, 18.34], [0.0, 0.0, 19.66], [2.93, 8.78, 19.66], [0.0, 5.85, 19.66], [2.93, 2.93, 19.66], [4.39, 10.25, 20.99], [1.32, 1.46, 21.12], [1.6, 7.32, 21.12], [4.39, 4.39, 21.26], [2.93, 5.85, 22.59], [0.0, 2.93, 22.59], [2.93, 0.0, 22.59], [0.0, 8.78, 22.59], [1.46, 4.39, 23.91], [4.25, 7.32, 24.05], [4.53, 1.46, 24.05], [1.46, 10.25, 24.19], [0.0, 0.0, 25.51], [2.93, 8.78, 25.51], [0.0, 5.85, 25.51], [2.93, 2.93, 25.51], [4.37, 10.24, 26.83], [1.36, 1.45, 26.96], [1.56, 7.37, 26.95], [4.36, 4.39, 27.14], [2.76, 5.97, 28.51], [0.23, 2.93, 28.49], [2.99, 0.04, 28.47], [5.77, 8.75, 28.46], [1.27, 4.55, 30.02], [4.49, 7.05, 30.0], [4.73, 1.23, 30.01], [1.29, 10.41, 30.01], [2.88, 8.7, 30.35], [3.73, 3.66, 29.94], [4.44, 4.41, 42.05], [1.51, 4.42, 42.97], [1.51, 4.41, 39.85], [4.44, 4.41, 38.95], [4.44, 4.4, 35.75], [1.51, 4.4, 36.17], [1.55, 4.39, 33.02], [4.49, 4.42, 32.75], [4.44, 10.27, 42.05], [1.51, 10.27, 42.97], [1.51, 10.27, 39.85], [4.44, 10.27, 38.95], [4.43, 10.26, 35.59], [1.5, 10.26, 36.21], [1.5, 10.26, 33.09], [4.43, 10.26, 32.55], [1.51, 7.34, 42.05], [4.44, 7.34, 42.97], [4.44, 7.34, 39.85], [1.51, 7.34, 38.95], [1.52, 7.34, 35.62], [4.44, 7.35, 36.2], [4.42, 7.35, 33.07], [1.48, 7.32, 32.59], [1.51, 1.49, 42.05], [4.44, 1.49, 42.97], [4.44, 1.48, 39.85], [1.51, 1.49, 38.95], [1.52, 1.47, 35.58], [4.44, 1.46, 36.18], [4.44, 1.45, 33.03], [1.52, 1.47, 32.54]], "relaxed_positions_A": [[5.84, 0.04, 9.09], [5.37, 6.29, 7.43], [4.2, 10.08, 9.23], [1.63, 1.67, 9.21], [0.97, 6.69, 9.61], [4.99, 4.96, 9.63], [3.01, 5.8, 10.9], [0.17, 2.83, 10.81], [2.87, 0.05, 10.84], [5.76, 8.78, 10.92], [1.5, 4.37, 12.22], [4.19, 7.33, 12.41], [4.54, 1.49, 12.31], [1.46, 10.22, 12.48], [0.0, 0.0, 13.81], [2.93, 8.78, 13.81], [0.0, 5.85, 13.81], [2.93, 2.93, 13.81], [4.39, 10.25, 15.13], [1.32, 1.46, 15.27], [1.6, 7.32, 15.27], [4.39, 4.39, 15.41], [2.93, 5.85, 16.74], [0.0, 2.93, 16.74], [2.93, 0.0, 16.74], [0.0, 8.78, 16.74], [1.46, 4.39, 18.06], [4.25, 7.32, 18.2], [4.53, 1.46, 18.2], [1.46, 10.25, 18.34], [0.0, 0.0, 19.66], [2.93, 8.78, 19.66], [0.0, 5.85, 19.66], [2.93, 2.93, 19.66], [4.39, 10.25, 20.99], [1.32, 1.46, 21.12], [1.6, 7.32, 21.12], [4.39, 4.39, 21.26], [2.93, 5.85, 22.59], [0.0, 2.93, 22.59], [2.93, 0.0, 22.59], [0.0, 8.78, 22.59], [1.46, 4.39, 23.91], [4.25, 7.32, 24.05], [4.53, 1.46, 24.05], [1.46, 10.25, 24.19], [0.0, 0.0, 25.51], [2.93, 8.78, 25.51], [0.0, 5.85, 25.51], [2.93, 2.93, 25.51], [4.36, 10.25, 26.84], [1.37, 1.44, 26.96], [1.56, 7.37, 26.96], [4.37, 4.39, 27.13], [2.74, 5.95, 28.5], [0.21, 2.9, 28.48], [2.98, 0.03, 28.49], [5.75, 8.75, 28.47], [1.24, 4.52, 30.01], [4.49, 7.03, 30.0], [4.72, 1.23, 30.01], [1.28, 10.4, 30.03], [2.88, 8.68, 30.33], [3.75, 3.7, 29.99], [4.43, 4.4, 41.98], [1.51, 4.4, 42.9], [1.51, 4.4, 39.77], [4.43, 4.4, 38.88], [4.42, 4.41, 35.79], [1.5, 4.39, 36.13], [1.54, 4.4, 32.93], [4.48, 4.43, 32.8], [4.43, 10.25, 41.98], [1.51, 10.26, 42.9], [1.51, 10.25, 39.77], [4.43, 10.25, 38.88], [4.42, 10.25, 35.65], [1.5, 10.26, 36.13], [1.49, 10.26, 32.99], [4.42, 10.26, 32.63], [1.51, 7.33, 41.98], [4.43, 7.33, 42.9], [4.44, 7.33, 39.77], [1.51, 7.33, 38.88], [1.52, 7.32, 35.69], [4.44, 7.34, 36.14], [4.42, 7.35, 32.98], [1.48, 7.32, 32.66], [1.51, 1.47, 41.98], [4.43, 1.47, 42.9], [4.44, 1.47, 39.77], [1.51, 1.47, 38.88], [1.51, 1.47, 35.66], [4.43, 1.46, 36.12], [4.43, 1.46, 32.95], [1.51, 1.48, 32.61]], "largest_force_eV_per_A": 0.073}, "notes_on_the_results": {"known_limit": "Against measurements of liquid metals on crystals with a gap, this method's works of separation did worse than predicting no change. They are those of ideal, clean faces, and can be many times the measured ones, above all on diamond, SiC and nitrides. Where our DFT code holds a lanthanide's 4f shell in the core, it uses pslibrary's PAW files with an added f projector. That projector was set by agreement with VASP, so a repeat in VASP isn't wholly independent. Our DFT code often warns that a k-mesh, which is shifted off Γ, lacks the crystal's symmetry. For 107 bulk crystals with that warning, the HSE06 gaps were within 0.1 eV of VASP's. Its effect on the slabs is untested. ", "warnings": ["ZnSnAs₂'s bare levels, and so the dipole, are those of its partly filled plane, and may be far from a real surface's. So may the line-up, where the crystals hardly bond.", "The Fermi level has reached r²SCAN's own conduction band, whose carriers hold it back, so the barriers are less sure. The edges are read just behind the relaxed atoms.", "The joined cell has rearranged, moving an atom of Sn in ZnSnAs₂ by 1.8 Å, and another search could end elsewhere.", "Alone, the slab of ZnSnAs₂ has rearranged, moving an atom of Sn by 1.3 Å. Its bare levels are that slab's, and the work is measured against it.", "In the joined cell, through much of the slab of HoTe, some distances between neighbours have changed by about 0.6 Å beyond any strain, so it may no longer have the structure that is named."]}, "run_times": ["structure search with the learned potential PET-MAD and D3 (96 atoms): 284 s on 16 vCPUs (AMD EPYC).", "r²SCAN+rVV10 potentials and edges of a bulk crystal in our DFT code (8 atoms): 6 s on 16 vCPUs (AMD EPYC).", "HSE06 band edges of a bulk crystal in our DFT code (8 atoms): 9 s on 16 vCPUs (AMD EPYC).", "r²SCAN+rVV10 relaxation of a slab in our DFT code, 5 runs (32 to 96 atoms): 40 to 578 s each on 16 vCPUs (AMD EPYC, Intel Xeon).", "r²SCAN+rVV10 single point of a slab in our DFT code, 5 runs (32 to 96 atoms): 17 to 485 s each on 16 vCPUs (AMD EPYC, Intel Xeon)."]}